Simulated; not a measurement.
{"formula": "PbOsF7", "space_group": "P-1", "property": "magnetic ordering temperature, exchange couplings and magnons", "method": {"name": "r²SCAN+rVV10 fit to collinear orders' energies, with a classical Monte Carlo", "program": "The DFT code and UppASD 6.0.2", "known_error": "On insulators in our tests, it came within a quarter of the measured ordering temperature for 8 of 17, and was mostly too high."}, "notes": ["These values belong to the calculated collinear order, which may well not be the real one, and another order would have others.", "The couplings are from the energies of collinear orders, with the relaxed crystal held. 26 runs were made, in cells of up to 36 atoms. The k-meshes have 18 to 45 points.", "The model leaves out anisotropy, which can hold a collinear order against a small gain.", "The Curie–Weiss temperature is much rougher than an ordering temperature, and can have the wrong sign where couplings compete.", "A coupling's neighbours are the number of such pairs that an atom of its first site has, on average.", "With the same couplings, quantum spins S would have mean-field and Curie–Weiss temperatures (S + 1)/S times as large as these classical ones.", "The values leave out spin–orbit coupling.", "The remaining notes are on the crystal's structure and ground state.", "Without a U, the gap in r²SCAN+rVV10 of a compound with moments on an open d shell can be several times too narrow.", "With spin–orbit coupling a gap in r²SCAN+rVV10 is usually too narrow, so it needn't be nearer the real one than the gap without.", "The magnetic orders were compared without spin–orbit coupling, which is strong on Os, and can change which is lowest.", "r²SCAN+rVV10 can choose the wrong magnetic order, or give one to a crystal that really has none."], "caution": "Some of these results are doubtful; see the notes after them.", "values": {"neel_temperature_K": null, "mean_field_temperature_K": null, "curie_weiss_temperature_K": -7.4, "model_keeps_the_order": false, "magnon_bandwidth_meV": null, "mean_spins_with_what_they_induce_μB": {"Os": 3.0}, "chief_couplings": [{"pair": "Os–Os", "distance_Å": 4.66, "neighbours": 2, "spins": "opposed", "J_meV": -0.23}, {"pair": "Os–Os", "distance_Å": 4.81, "neighbours": 1, "spins": "opposed", "J_meV": -0.36}, {"pair": "Os–Os", "distance_Å": 4.83, "neighbours": 1, "spins": "opposed", "J_meV": -0.28}, {"pair": "Os–Os", "distance_Å": 4.83, "neighbours": 1, "spins": "opposed", "J_meV": -0.22}, {"pair": "Os–Os", "distance_Å": 4.83, "neighbours": 1, "spins": "parallel", "J_meV": -0.15}, {"pair": "Os–Os", "distance_Å": 6.18, "neighbours": 1, "spins": "parallel", "J_meV": -0.04}, {"pair": "Os–Os", "distance_Å": 6.23, "neighbours": 1, "spins": "parallel", "J_meV": 0.02}, {"pair": "Os–Os", "distance_Å": 7.33, "neighbours": 2, "spins": "parallel", "J_meV": -0.02}, {"pair": "Os–Os", "distance_Å": 7.42, "neighbours": 1, "spins": "opposed", "J_meV": -0.07}, {"pair": "Os–Os", "distance_Å": 7.46, "neighbours": 1, "spins": "parallel", "J_meV": -0.06}, {"pair": "Os–Os", "distance_Å": 7.52, "neighbours": 2, "spins": "parallel", "J_meV": -0.04}, {"pair": "Os–Os", "distance_Å": 7.96, "neighbours": 2, "spins": "opposed", "J_meV": -0.01}, {"pair": "Os–Os", "distance_Å": 8.66, "neighbours": 2, "spins": "opposed", "J_meV": -0.06}, {"pair": "Os–Os", "distance_Å": 8.88, "neighbours": 2, "spins": "parallel", "J_meV": 0.0}, {"pair": "Os–Os", "distance_Å": 9.23, "neighbours": 2, "spins": "opposed", "J_meV": 0.0}]}, "structure": {"cell": {"a": 4.656, "b": 7.334, "c": 7.517, "alpha": 106.6, "beta": 102.21, "gamma": 90.44}, "sites": [["Pb", "2i", 0.1701, 0.3519, 0.2938], ["Os", "2i", 0.3509, 0.1847, 0.7826], ["F", "2i", 0.0492, 0.0571, 0.842], ["F", "2i", 0.1118, 0.1844, 0.5444], ["F", "2i", 0.2116, 0.4208, 0.9002], ["F", "2i", 0.2815, 0.5642, 0.5924], ["F", "2i", 0.3447, 0.6852, 0.2747], ["F", "2i", 0.4153, 0.8037, 0.9764], ["F", "2i", 0.4829, 0.9472, 0.6689]], "relaxed_in": "r²SCAN+rVV10", "starting_structure": "a guess, made by putting other elements into another crystal's structure, and relaxing or resizing it with learned potentials"}, "ground_state": {"method": "r²SCAN+rVV10", "program": "dft", "energy_above_hull_meV_per_atom": 0, "magnetic_order": "antiferromagnetic"}, "notes_on_the_results": {"notes": ["They are fitted to E = −Σ J e·e over pairs of unit vectors, so a positive J favours parallel spins. There are 15 couplings, out to 9.2 Å, which take in those of longer bonds. The fit has no separate term for 5 bonds within that reach, the shortest at 7.15 Å, so their couplings are either missing or taken in by others. The fit misses the energies by 0.00 meV per spin, where those energies span 1.5 meV per spin.", "All of one atom's couplings add up to: Os +1.19 meV. In such a sum each counts as positive where it favours this order. In the model, parallel spins lie 1.5 meV per spin above this order, with the structure held.", "Cooled in UppASD, the model ends in a spiral or canted state, 0.01 meV per spin below this order. That gain is 1.2% of the cooled state's energy. In that state the Os–Os pairs at 4.83 Å that are opposed in this order have a mean cosine of −0.69, and the Os–Os pairs at 4.83 Å that are parallel in this order have a mean cosine of +0.05.", "In a classical Monte Carlo (UppASD) the cooled state orders at 2.5 K, against 4.6 K in mean field. Since that state isn't the collinear order that was calculated, neither of its temperatures is given as a value.", "The remaining notes are on the crystal's structure and ground state.", "The ground state's band edges weren't searched for again with spin–orbit coupling, so its gap with that may be too wide."]}, "run_times": {"this_property": ["r²SCAN+rVV10 single point, 26 runs (spin-polarised): from 5 s (18 atoms, 45 k-points) to 33 s (36 atoms, 3×3×3 k-mesh) on 16 vCPUs, summing to 6.8 min.", "UppASD, classical Heisenberg Monte Carlo temperature scan with the model's ground state (4 spins and 44 couplings per cell, supercells of some thousands of spins): 36 s on 16 vCPUs (AMD EPYC).", "Together these used 2.0 vCPU-hours."]}}